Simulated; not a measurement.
{"formula": "SrAu2Te2", "space_group": "I4_1/amd", "property": "lattice thermal conductivity", "of": {"temperature_K": 300}, "method": {"name": "harmonic phonons by finite displacements in r²SCAN+rVV10", "program": "Our DFT code for the forces and phonopy 4.13 for the interpolation, with our own scripts for the force constants and sums", "known_error": "In our tests of r²SCAN, 11 of 136 crystals with a measured structure had an imaginary mode, and in 7 crystals whose lowest mode was at 20i to 73i cm⁻¹, VASP's lay within 9 cm⁻¹ of it."}, "notes": ["Wavevectors q are in the reciprocal axes of the conventional cell.", "The values leave out spin–orbit coupling.", "The remaining notes are on the crystal's structure and ground state.", "The gap in r²SCAN+rVV10 is typically 20 to 30% too narrow, by our tests.", "With spin–orbit coupling a gap in r²SCAN+rVV10 is usually too narrow, so it needn't be nearer the real one than the gap without."], "structure": {"origin_choice": 2, "cell": {"a": 6.636, "c": 14.209}, "sites": [["Sr", "4a", 0, 0.75, 0.125], ["Au", "8d", 0, 0, 0.5], ["Te", "8e", 0, 0.25, 0.1102]], "relaxed_in": "r²SCAN+rVV10", "starting_structure": "a guess, made by putting other elements into a structure that a learned potential had relaxed, and scaling its cell"}, "values": {"conductivity_W_per_m_K": null}, "ground_state": {"method": "r²SCAN+rVV10", "program": "our DFT code", "energy_above_hull_meV_per_atom": 125, "magnetic_order": "none"}, "notes_on_the_results": {"notes": ["No conductivity was calculated, since the Boltzmann equation needs every phonon to be real.", "There are imaginary modes at 2 of the 4 wavevectors that were calculated. The lowest calculated mode is 19i cm⁻¹ at the zone-boundary point q = (0, 0, 1). It has 54% of its kinetic energy on Te and 42% on Sr, and moves the atoms mostly perpendicular to c. Sr moves furthest. So the crystal would probably distort at 0 K, unless zero-point motion prevents it. Heat can make such a structure stable, which harmonic phonons can't show."]}, "run_times": {"this_property": ["Our DFT code, r²SCAN+rVV10 single point (10 atoms, 128 k-points): 14 s on 4 vCPUs (AMD EPYC).", "Our DFT code, r²SCAN+rVV10 single point, 26 runs: from 16 s (10 atoms, 128 k-points) to 67 s (20 atoms, 64 k-points) on 16 vCPUs, summing to 15 min.", "Our DFT code, r²SCAN DFPT permittivity and Born charges with their ground state (10 atoms, 75 k-points, further k-points of its own for the field's response): 33 s on 16 vCPUs (AMD EPYC).", "phonopy, phonon spectrum and thermal properties from given force constants (10 atoms): 2 s on 4 vCPUs (Intel Xeon).", "phonopy, phonon density of states from given force constants (10 atoms): 1 s on 4 vCPUs (Intel Xeon).", "Together these used 4.3 vCPU-hours."]}}